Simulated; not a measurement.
{"formula": "La5Gd3O12", "space_group": "P1", "property": "magnetic ground state among collinear orders", "method": {"name": "r²SCAN", "program": "dft", "known_error": "On compounds whose moments are Gd's in our tests, it told rightly whether a magnet has a net moment or is an antiferromagnet in 74 of 88, and gave a net moment to 14 of the 68 antiferromagnets. Its competing phases and elements may have used one too. Put on one zero, their energies agreed within 0.13 meV per atom in nine of ten, but about one magnetic run in fifty ended in another state."}, "notes": ["The moments are spins alone, and a site's is that within a sphere whose radius is about 0.4 of its atom's shortest bond.", "A label such as Gd1 counts that element's sites, in the structure's order.", "The gap in r²SCAN is typically 20 to 30% too narrow, by our tests."], "caution": "Some of these results are doubtful; see the notes after them.", "structure": {"cell": {"a": 9.636, "b": 9.663, "c": 9.665, "alpha": 109.42, "beta": 109.34, "gamma": 109.43}, "sites": [["La", "1a", 0, 0, 0], ["La", "1a", 0.0011, 0.5035, 0.5103], ["La", "1a", 0.2249, 0.7523, 0.9771], ["La", "1a", 0.2512, 0.47, 0.2298], ["La", "1a", 0.4983, 0.4943, 0.0012], ["La", "1a", 0.5083, 0.0131, 0.5176], ["La", "1a", 0.7235, 0.7509, 0.4815], ["La", "1a", 0.7535, 0.0331, 0.2878], ["La", "1a", 0.7743, 0.25, 0.0316], ["La", "1a", 0.9771, 0.7293, 0.2574], ["Gd", "1a", 0.0337, 0.2824, 0.7562], ["Gd", "1a", 0.253, 0.9751, 0.7284], ["Gd", "1a", 0.2839, 0.2553, 0.5397], ["Gd", "1a", 0.4691, 0.221, 0.2594], ["Gd", "1a", 0.5277, 0.7785, 0.7553], ["Gd", "1a", 0.7481, 0.531, 0.7828], ["O", "1a", 0.0074, 0.7678, 0.036], ["O", "1a", 0.0354, 0.5123, 0.275], ["O", "1a", 0.038, 0.2647, 0.5016], ["O", "1a", 0.2299, 0.2359, 0.2793], ["O", "1a", 0.2362, 0.9858, 0.4755], ["O", "1a", 0.2543, 0.0233, 0.9809], ["O", "1a", 0.2531, 0.2258, 0.7697], ["O", "1a", 0.2676, 0.5336, 0.0121], ["O", "1a", 0.2748, 0.7352, 0.7477], ["O", "1a", 0.4633, 0.7354, 0.4875], ["O", "1a", 0.4729, 0.9697, 0.2443], ["O", "1a", 0.4844, 0.5283, 0.7579], ["O", "1a", 0.5117, 0.4659, 0.2493], ["O", "1a", 0.5194, 0.0343, 0.7762], ["O", "1a", 0.5408, 0.2814, 0.5357], ["O", "1a", 0.7252, 0.2722, 0.267], ["O", "1a", 0.7308, 0.4627, 0.9826], ["O", "1a", 0.7402, 0.767, 0.2363], ["O", "1a", 0.75, 0.9827, 0.0246], ["O", "1a", 0.7629, 0.7518, 0.7376], ["O", "1a", 0.78, 0.0372, 0.5543], ["O", "1a", 0.9544, 0.4812, 0.7371], ["O", "1a", 0.9855, 0.7556, 0.5299], ["O", "1a", 0.9888, 0.2316, 0.9602]], "relaxed_in": "r²SCAN", "starting_structure": "a guess, made by putting other elements into another crystal's structure, and relaxing or resizing it with learned potentials"}, "values": {"magnetic_order": "ferrimagnetic", "kind_of_order_is_decided_in_this_method": false, "net_moment_μB_per_formula_unit": 7.0, "magnetisation_T": 0.23, "site_moments_μB": {"Gd1": 6.86, "Gd2": 6.85, "Gd3": -6.86, "Gd4": 6.86, "Gd5": -6.86, "Gd6": 6.85}, "list_of_orders": [{"order": "spins opposed in all of the Gd3–Gd6 pairs at 3.68 Å, all of the Gd3–Gd4 pairs at 3.69 Å, all of the Gd1–Gd3 pairs at 3.70 Å, all of the Gd2–Gd4 pairs at 4.22 Å and all of the Gd1–Gd6 pairs at 4.23 Å", "energy_meV_per_magnetic_atom": -1.9}, {"order": "spins opposed in all of the Gd3–Gd6 pairs at 3.68 Å, all of the Gd3–Gd4 pairs at 3.69 Å, all of the Gd1–Gd3 pairs at 3.70 Å, none of the Gd2–Gd4 pairs at 4.22 Å and all of the Gd1–Gd6 pairs at 4.23 Å", "energy_meV_per_magnetic_atom": -1.8}, {"order": "spins opposed in all of the Gd3–Gd6 pairs at 3.68 Å, all of the Gd3–Gd4 pairs at 3.69 Å, all of the Gd1–Gd3 pairs at 3.70 Å, all of the Gd2–Gd4 pairs at 4.22 Å and none of the Gd1–Gd6 pairs at 4.23 Å", "energy_meV_per_magnetic_atom": -1.8}, {"order": "the ground state's order (spins opposed in all of the Gd3–Gd6 pairs at 3.68 Å, all of the Gd3–Gd4 pairs at 3.69 Å, all of the Gd1–Gd3 pairs at 3.70 Å, none of the Gd2–Gd4 pairs at 4.22 Å and none of the Gd1–Gd6 pairs at 4.23 Å)", "energy_meV_per_magnetic_atom": -1.7}, {"order": "parallel spins", "energy_meV_per_magnetic_atom": 0}]}, "ground_state": {"method": "r²SCAN", "program": "dft", "energy_above_hull_meV_per_atom": 14}, "notes_on_the_results": {"notes": ["By their coarse meshes of k-points, the list's energies can be several meV off.", "The magnetic order is undecided, since the lowest states are too close to rank with confidence. One of them has opposed spins and no net moment, and the values are for another. Spins are opposed in all of the Gd3–Gd6 pairs at 3.68 Å and in all of the Gd3–Gd4 pairs at 3.69 Å.", "No state is clearly lower than this one, of those found from 45 collinear starts. The list's distances and energies, per Gd, are from rougher runs with fewer k-points, on the structure relaxed from parallel spins. With the full k-points, and relaxed only where that promised a gain, this state lies 1.7 meV per Gd below parallel spins. Relaxing this order promised next to no gain, so its structure is the one to which the parallel start relaxed. The gap depends on the order: in r²SCAN and on the same k-points, another state, with opposed spins and no net moment, has a gap that is 0.06 eV wider. In the rougher runs, an opposed order at −1.5 meV per Gd has a gap in r²SCAN that is 0.13 eV wider than parallel spins'. The list leaves out further states, from −1.7 up."]}}